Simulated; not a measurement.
{"series": "Single impacts of He on bare W(100), along the normal, aimed at point 12 of an evenly scattered sequence", "what_changes": "the impact's energy", "about": "These values are gathered from the members' own records, and the series may have further members that aren't given here. A pair of members is compared in the methods that have both. The methods disagree on it if two put it in opposite orders, each by more than any stated margin, and it's otherwise too close to tell if one is within that margin. Signs are counted likewise. A percentage is null where the mean size is within the margin. Agreement between methods doesn't show that they're right.", "quantities": [{"quantity": "the share of its energy that the projectile takes away, in %", "methods_and_checks": ["Each value is from one trajectory of a neutral atom into a slab at rest, by Born–Oppenheimer dynamics in VASP in the functional that is named. In r²SCAN this method passed our check against measured scattering and trapping of noble gases on Pt and W, which doesn't test damage or sputtering. The periodic cells are small, which can change what leaves and the damage. Such cells were tested against much larger ones with Ar, on a learned potential. Where either cell lost an atom off its top, both lost as many in about 70%. The counts of broken bonds differed by 28% of their mean. Bonds are judged by distance."], "members": [{"member": "8 eV", "note": "In r²SCAN: The He is reflected, and keeps 7.31 eV (91.4% of its energy). Nothing else leaves within 115 fs. No bond is left broken or new.", "r²SCAN": 91.4}, {"member": "15 eV", "note": "In r²SCAN: The He is reflected, and keeps 12.30 eV (82.0% of its energy). Nothing else leaves within 112 fs. No bond is left broken or new.", "r²SCAN": 82.0}, {"member": "25 eV", "note": "In r²SCAN: The He is reflected, and keeps 20.54 eV (82.2% of its energy). Nothing else leaves within 105 fs. No bond is left broken or new.", "r²SCAN": 82.2}]}, {"quantity": "the projectile's greatest depth beneath the host's highest atom, in Å", "methods_and_checks": ["Each value is from one trajectory of a neutral atom into a slab at rest, by Born–Oppenheimer dynamics in VASP in the functional that is named. In r²SCAN this method passed our check against measured scattering and trapping of noble gases on Pt and W, which doesn't test damage or sputtering."], "members": [{"member": "8 eV", "r²SCAN": -0.28}, {"member": "15 eV", "r²SCAN": 0.36}, {"member": "25 eV", "r²SCAN": 0.72}]}, {"quantity": "the greatest kinetic energy of any of the slab's atoms, in eV", "methods_and_checks": ["Each value is from one trajectory of a neutral atom into a slab at rest, by Born–Oppenheimer dynamics in VASP in the functional that is named. In r²SCAN this method passed our check against measured scattering and trapping of noble gases on Pt and W, which doesn't test damage or sputtering."], "members": [{"member": "8 eV", "r²SCAN": 0.18}, {"member": "15 eV", "r²SCAN": 0.93}, {"member": "25 eV", "r²SCAN": 1.18}]}, {"quantity": "the potential energy at the step with the greatest force on the projectile, in eV", "methods_and_checks": ["Single points in VASP on structures from one r²SCAN trajectory for each member, counted from the slab at rest and the projectile far away. All the methods share those structures, and what an impact leaves is partly chance, so their agreement doesn't make a jump between members a trend. No such energy has been checked against a measurement."], "members": [{"member": "8 eV", "r²SCAN": 4.53, "r²SCAN+rVV10": 4.49, "PBEsol": 4.23, "RPBE": 4.83}, {"member": "15 eV", "r²SCAN": 11.77, "r²SCAN+rVV10": 11.72, "PBEsol": 11.28, "RPBE": 12.27}, {"member": "25 eV", "r²SCAN": 17.62, "r²SCAN+rVV10": 17.57, "PBEsol": 17.08, "RPBE": 18.09}], "agreement": {"margin": 0.2, "all methods": {"on_each_member's_sign": {"agree": 3, "disagree": 0}, "on_each_pair's_order": {"agree": 3, "disagree": 0}}, "r²SCAN+rVV10 against r²SCAN": {"on_each_member's_sign": {"agree": 3, "disagree": 0}, "on_each_pair's_order": {"agree": 3, "disagree": 0}, "mean_difference": -0.0467, "mean_absolute_difference_as_percent_of_the_mean_size": 0.4, "mean_absolute_difference_in_changes_between_members_as_percent_of_their_mean_size": 0.1}, "PBEsol against r²SCAN": {"on_each_member's_sign": {"agree": 3, "disagree": 0}, "on_each_pair's_order": {"agree": 3, "disagree": 0}, "mean_difference": -0.443, "mean_absolute_difference_as_percent_of_the_mean_size": 3.9, "mean_absolute_difference_in_changes_between_members_as_percent_of_their_mean_size": 1.8}, "RPBE against r²SCAN": {"on_each_member's_sign": {"agree": 3, "disagree": 0}, "on_each_pair's_order": {"agree": 3, "disagree": 0}, "mean_difference": 0.423, "mean_absolute_difference_as_percent_of_the_mean_size": 3.7, "mean_absolute_difference_in_changes_between_members_as_percent_of_their_mean_size": 1.5}}}]}